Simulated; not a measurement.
{"kind": "the pinning of a ferroelectric domain wall by a point defect", "material": "ZrO₂", "phase": "the polar orthorhombic phase (Pca2₁), with its long axis a, its polar and spacer layers of oxygen stacked along b, and its polar axis c. Its non-polar parent is taken as the cubic fluorite", "condition": "on its own relaxed lattice", "wall": "180° wall on (010), with the tetragonal pattern kept and the polar layers in register", "domains": "B is A under the operation (−a,b,−c) about a cation's site of the cubic fluorite. The tetragonal pattern is the oxygen columns' alternating shift along a.", "route": "As the wall moves, each oxygen stays within its own tetrahedron of cations.", "defect": "Al in place of Zr paired with a vacancy of O, with a charge of +1", "site": "at (0, 0, 0) and (−0.25, −0.25, −0.25) of the non-polar parent's cell. The oxygen's site has 3 cation neighbours in A and 3 in B", "method": "Plane-wave PAW DFT at 0 K, with no applied field and no zero-point energy, in the DFT code, whose builds are named with the runs below. The main method is r²SCAN+rVV10, on whose forces the structures were relaxed. The periodic cell has 264 sites and two walls, and is 56 Å long. Its vectors are held at the clean cell's, midway through a step. The defect repeats every 7.3 Å along the wall, one to 54 Å², and every energy is for that area. A uniform background balances its charge, with no correction. Its images make a charged sheet, whose field can attract a wall that is more polarisable than a domain. One wall was put at 4 places, 5.1 Å apart. At each, the defect began on its own site, wherever the switching had carried that, and its diffusion wasn't searched. Deep in a domain the defect lies 15.9 Å or more from either wall. Each time DFT relaxed it, the learned potential PET-MAD then relaxed 11 shaken copies, and DFT tried the lowest other forms that it found, and those from the wall's other places, if any. PET-MAD also relaxed up to 21 starts each time with one nearby oxygen moved by about 1 Å. DFT tried up to three low forms from those, and any like forms from the other places, short of a hop, which lowered none of the structures. Switching carries one part of the defect along, and a wall that leaves it behind wasn't calculated. A wall's stated distance leaves out any slide or lean of under a fifth of a step. At its lowest place, the host's moves and any empty site count from a clean cell whose wall lies only about there, which can shift them by 0.1 Å or more. A climbing elastic band joins each place to the next. It began on the clean wall's path, and on another too where PET-MAD found a lower one from other orders of the moving rows. The values in r²SCAN, PBEsol, LDA and HSE06 are single points on the main method's structures, stretched to each one's own lattice, which tend to agree better than separate relaxations would. At this wall the LDA can favour the form halfway through a step, where it usually has no point. So its barriers, which count from a band's ends, can lie far under its highest climbs, as they did by 21 to 69% in three alloys that are rich in Zr. The DFT code's energies are on a shifted 2×2×1 k-mesh, at a cutoff of 540 eV (510 in HSE06). Its search for lower electronic states was on for each of those points, which were closed shells, without spin.", "no_result": "Even from the middle of a domain the defect moved a wall or reversed distant rows, so this cell has no state to measure its binding from.", "run_times": ["r²SCAN+rVV10 relaxation of the unit cell, with starts or steps proposed by the learned potential PET-MAD, and its Berry phases (12 atoms): 42 s on 8 vCPUs (AMD EPYC).", "r²SCAN+rVV10 relaxations and elastic bands of a clean wall in the DFT code, with starts or steps proposed by the learned potential PET-MAD and a rough term for long-range fields (132 atoms): 6,799 s on 16 vCPUs (Intel Xeon).", "r²SCAN+rVV10 single points, with a search for lower electronic states, 3 runs (132 to 264 atoms): 1,105 to 2,686 s each on 16 vCPUs (Intel Xeon, Intel Xeon 6975P-C).", "r²SCAN+rVV10 relaxations and elastic bands of the clean wall in the defect's cell, in the DFT code, with starts or steps proposed by the learned potential PET-MAD (264 atoms): 3,686 s on 32 vCPUs (Intel Xeon).", "r²SCAN+rVV10 relaxations of the defect with the wall at one place, in the DFT code, with starts or steps proposed by the learned potential PET-MAD, 6 runs (263 atoms): 724 to 2,609 s each on 16 vCPUs (Intel Xeon).", "r²SCAN+rVV10 relaxations, where the defect's forms at the wall's places differed, from each other's (263 atoms): 1,485 s on 16 vCPUs (Intel Xeon).", "a search by the learned potential PET-MAD for forms of the defect with one anion moved far, and r²SCAN+rVV10 relaxations in the DFT code of any low ones, 6 runs: 206 to 438 s each on 16 vCPUs (AMD EPYC, Intel Xeon).", "r²SCAN relaxation of the unit cell, with starts or steps proposed by the learned potential PET-MAD, and its Berry phases (12 atoms): 49 s on 8 vCPUs (AMD EPYC).", "r²SCAN single points, with a search for lower electronic states, 2 runs (263 to 264 atoms): 2,445 to 3,190 s each on 16 vCPUs (Intel Xeon).", "PBEsol relaxation of the unit cell, with starts or steps proposed by the learned potential PET-MAD, and its Berry phases (12 atoms): 51 s on 8 vCPUs (AMD EPYC).", "PBEsol single points, with a search for lower electronic states, 2 runs (263 to 264 atoms): 299 to 599 s each on 16 vCPUs (Intel Xeon).", "LDA relaxation of the unit cell, with starts or steps proposed by the learned potential PET-MAD, and its Berry phases (12 atoms): 42 s on 8 vCPUs (AMD EPYC).", "LDA single points, with a search for lower electronic states, 2 runs (263 to 264 atoms): 365 to 465 s each on 16 vCPUs (AMD EPYC, Intel Xeon).", "HSE06 relaxation of the unit cell, with starts or steps proposed by the learned potential PET-MAD (12 atoms): 51 s on 8 vCPUs (AMD EPYC).", "HSE06 single points, with a search for lower electronic states, 2 runs (263 to 264 atoms): 2,798 to 11,315 s each on 32 vCPUs (AMD EPYC, Intel Xeon)."]}